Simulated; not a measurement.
{"material": "P2₁/c LaTaO₄(100) on R-3m RbNdO₂(10-14)", "family": "junctions of semiconductors and insulators", "design": {"substrate": "RbNdO2", "film": "LaTaO4", "fit": 1}, "method": "One abrupt interface between two stoichiometric slabs in vacuum, at 0 K, with the film strained to the substrate. Indices are on the axes of each space group's standard setting. Each crystal was relaxed beforehand in r²SCAN+rVV10 in VASP. The learned potential PET-MAD ranked its faces and endings, and with D3 chose the arrangement, and but for magnetic metals and some other magnets set the film's thinning and inner displacements and each slab's far face, which DFT holds as they are. r²SCAN+rVV10 in our DFT code (PAW, 480 eV, dipole correction) relaxed up to 6 Å on each side of the interface, and the same atoms of each slab alone, for up to three pairs of endings. The values are those of the pair with the highest work of separation less the cost of its two cuts, which is the potential's less what the bare slabs gain in DFT. Band edges are those of the unstrained bulk crystals in HSE06, plus any spin–orbit shift from r²SCAN in VASP, lined up by the atoms' potentials in each slab's middle, and followed to the interface along any field there.", "check_against_measurements": {"summary": "The valence offsets were compared with published measurements on 103 pairs, whatever face was measured, and the conduction offsets on 40, many of them derived from measured gaps. They were 0.91 and 0.93 eV off (root mean square). Half of the valence offsets were within 0.38 eV, but 19 missed by over 1 eV, and the worst by 3.9 eV. Sorted afterwards, those with a face that is said to be made neutral by a partly filled plane, or with a warning of a field, did no better than predicting no change, and those with a gap of over 6 eV were about 1.2 eV off. The work and the dipole are unchecked. About a fifth of the library was added after this comparison: most of its magnets, ordered alloys and semimetals, every crystal of over 24 atoms, and those with Pr, Nd or a noble gas.", "properties": {"valence offset": {"bar": "missed, with a mean error in a change of 0.92 eV, against a bar of 0.35 and 1.76 for predicting no change", "least_change_taken_as_resolved": "0.95 eV"}, "conduction offset": {"bar": "missed, with a mean error in a change of 0.70 eV, against a bar of 0.35 and 1.42 for predicting no change", "least_change_taken_as_resolved": "0.95 eV"}}}, "warnings": ["The 4f electrons of Nd are held in the core, as for a trivalent atom, by pslibrary's PAW files with an added f projector that was set by agreement with VASP.", "In real RbNdO₂, 4f levels can lie inside this gap, which may then be narrower by half an eV or more, and neither code has them.", "Nothing tests how far the two crystals would react in time, or whether this interface could be grown. Other faces, endings or oxygen contents can give very different values."], "substrate": {"formula": "RbNdO2", "space_group": "R-3m", "lattice_lengths_A": [3.634, 3.634, 19.558], "face": "(10-14)", "cells_in_the_ending": 1, "outer_planes_before_relaxing": "RbNdO, O at 0.5 Å, RbNdO at 2.8 Å", "on_the_relaxed_bare_face": "each element's outermost atom lies at a depth of 0.0 Å for Rb, 0.2 Å for O and 0.4 Å for Nd", "hse06_gap_eV": 4.79, "r2scan_rvv10_gap_without_spin_orbit_coupling_eV": 3.8, "spin_orbit_coupling_included": true, "bare_ionisation_energy_eV": 4.71, "bare_electron_affinity_eV": -0.08}, "film": {"formula": "LaTaO4", "space_group": "P2_1/c", "lattice_lengths_A": [7.617, 5.561, 7.799], "face": "(100)", "cells_in_the_ending": 1, "outer_planes_before_relaxing": "La₂O₂, O₂ at 0.3 Å, Ta₂O₂ at 1.6 Å, O₂ at 2.5 Å", "on_the_relaxed_bare_face": "each element's outermost atom lies at a depth of 0.0 Å for O, 0.5 Å for La and 1.5 Å for Ta", "note": "The lattice lengths are the unstrained crystal's, and the bare levels the strained film's.", "hse06_gap_eV": 5.0, "r2scan_rvv10_gap_without_spin_orbit_coupling_eV": 3.98, "spin_orbit_coupling_included": true, "bare_ionisation_energy_eV": 6.61, "bare_electron_affinity_eV": 1.61}, "fit": "2 cells of LaTaO₄(100) on 3 of RbNdO₂(10-14), with [001] along [20-2-1], in 84.5 Å² and 228 atoms; the film is strained by −0.6% and −2.0% in the plane and +1.3% along its normal", "values": {"valence_offset_eV": -1.08, "conduction_offset_eV": -0.87, "work_of_separation_J_per_m2": 1.16, "shortest_distance_across_A": 2.27, "interface_dipole_eV": 0.82, "alignment": "staggered (type II), with the lower conduction edge in LaTaO₄ and the higher valence edge in RbNdO₂"}, "standard_errors": {}, "definitions": {"valence_offset_eV": "The film's valence edge less the substrate's.", "conduction_offset_eV": "The film's conduction edge less the substrate's.", "work_of_separation_J_per_m2": "The energy to part the interface into two relaxed slabs, with the film still strained.", "shortest_distance_across_A": "The shortest distance between an atom of the substrate and one of the film.", "interface_dipole_eV": "How far joining raises the film's levels against the substrate's, from where a common vacuum level puts them."}, "search": ["the learned potential PET-MAD, with D3's dispersion, relaxed 32 placings, and has a work of separation of 1.13 J/m² for this one", "RbNdO₂ ends, before relaxing and in one cell of its face, in RbNdO, O at 0.5 Å, RbNdO at 2.8 Å", "LaTaO₄ ends, before relaxing and in one cell of its face, in La₂O₂, O₂ at 0.3 Å, Ta₂O₂ at 1.6 Å, O₂ at 2.5 Å", "the potential has no spin, and was given La in place of Nd"], "other_endings": [], "bonding": "shortest distance across 2.27 Å (La–O, the film's atom first); contacts within 1.17 times their covalent radii and 0.7 Å of both atoms' shortest: La–O 2.4 per nm² at 2.27–2.28 Å, O–Nd 4.7 per nm² at 2.48–2.99 Å, O–Rb 4.7 per nm² at 2.64–2.86 Å", "structure": {"cell_A": [[0.0, 7.753, 0.0], [-10.902, 0.0, 0.0], [0.0, 0.0, 53.76]], "symbols": "O Rb Nd O O Rb Nd O O Rb Nd O O Rb Nd O O Rb Nd O O Rb Nd O O Rb Nd O O Rb Nd O O Rb Nd O O Rb Nd O O Rb Nd O O Rb Nd O O Rb Nd O O Rb Nd O O Rb Nd O O Rb Nd O O Rb Nd O O Rb Nd O O Rb Nd O O Rb Nd O O Rb Nd O O O La La O O Ta Ta O O O O O O O O Ta Ta O O La La O O O O La La O O Ta Ta O O O O O O O O Ta Ta O O La La O O O O La La O O Ta Ta O O O O O O O O Ta Ta O O La La O O O O La La O O Ta Ta O O O O O O O O Ta Ta O O La La O O O O La La O O Ta Ta O O O O O O O O Ta Ta O O La La O O O O La La O O Ta Ta O O O O O O O O Ta Ta O O La La O O", "substrate_atoms": 84, "positions_from_the_learned_potential_A": [[-5.45, 7.48, 7.22], [-7.26, 5.16, 7.0], [-7.27, 1.21, 7.35], [-5.45, 2.88, 7.54], [-7.27, 1.46, 9.7], [-5.45, 6.9, 9.98], [-5.45, 3.1, 9.92], [-3.63, 4.66, 10.2], [-5.45, 3.24, 12.45], [-7.27, 0.94, 12.68], [-7.27, 4.82, 12.68], [-5.45, 6.39, 12.92], [-7.27, 4.95, 15.09], [-5.45, 2.64, 15.33], [-5.45, 6.52, 15.33], [-3.63, 0.34, 15.56], [-5.45, 6.65, 17.74], [-7.27, 4.35, 17.97], [-7.27, 0.47, 17.97], [-5.45, 2.04, 18.21], [-7.25, 0.64, 20.41], [-5.43, 6.12, 20.85], [-5.43, 2.22, 20.75], [-3.64, 3.86, 21.17], [-5.45, 2.39, 23.15], [-7.36, 0.09, 23.3], [-3.63, 3.83, 23.68], [-5.63, 5.56, 23.97], [-1.82, 7.48, 7.22], [-3.63, 5.16, 7.0], [-3.64, 1.21, 7.35], [-1.82, 2.88, 7.54], [-3.63, 1.46, 9.7], [-1.81, 6.9, 9.98], [-1.82, 3.1, 9.92], [-0.0, 4.66, 10.2], [-1.82, 3.24, 12.45], [-3.63, 0.94, 12.68], [-3.63, 4.82, 12.68], [-1.82, 6.39, 12.92], [-3.63, 4.95, 15.09], [-1.82, 2.64, 15.33], [-1.82, 6.52, 15.33], [-0.0, 0.34, 15.56], [-1.82, 6.65, 17.74], [-3.63, 4.35, 17.97], [-3.63, 0.47, 17.97], [-1.82, 2.04, 18.21], [-3.63, 0.61, 20.44], [-1.83, 6.14, 20.85], [-1.84, 2.22, 20.74], [-0.04, 3.82, 20.89], [-1.81, 2.41, 23.14], [-3.64, 0.1, 23.74], [-10.82, 3.96, 23.32], [-1.7, 5.52, 24.01], [-9.09, 7.48, 7.22], [-10.9, 5.16, 7.0], [-0.0, 1.21, 7.35], [-9.09, 2.88, 7.54], [-10.9, 1.46, 9.7], [-9.08, 6.9, 9.98], [-9.09, 3.1, 9.92], [-7.27, 4.66, 10.2], [-9.08, 3.24, 12.45], [-10.9, 0.94, 12.68], [-10.9, 4.82, 12.68], [-9.08, 6.39, 12.92], [-10.9, 4.95, 15.09], [-9.08, 2.64, 15.33], [-9.08, 6.52, 15.33], [-7.27, 0.34, 15.56], [-9.08, 6.65, 17.74], [-10.9, 4.35, 17.97], [-10.9, 0.47, 17.97], [-9.08, 2.04, 18.21], [-0.01, 0.63, 20.44], [-9.07, 6.09, 20.61], [-9.09, 2.22, 20.63], [-7.23, 3.82, 20.93], [-9.09, 2.36, 22.99], [-10.79, 0.16, 23.49], [-7.36, 3.93, 23.36], [-9.08, 5.47, 23.24], [-4.86, 4.9, 46.76], [-7.5, 1.02, 46.76], [-8.82, 3.14, 46.26], [-8.99, 7.02, 46.27], [-7.57, 5.17, 46.42], [-4.79, 1.29, 46.43], [-6.08, 4.99, 45.26], [-6.27, 1.11, 45.27], [-5.72, 6.91, 45.19], [-6.64, 3.04, 45.19], [-8.01, 0.48, 44.32], [-9.8, 4.35, 44.31], [-7.07, 5.22, 43.53], [-5.29, 1.34, 43.54], [-9.39, 6.58, 42.67], [-8.42, 2.71, 42.67], [-9.01, 0.82, 42.67], [-8.8, 4.7, 42.66], [-7.61, 0.55, 41.37], [-10.19, 4.42, 41.36], [-6.3, 2.63, 41.3], [-6.06, 6.51, 41.3], [-10.18, 0.86, 41.05], [-7.62, 4.73, 41.05], [-4.9, 6.37, 39.24], [-7.46, 2.49, 39.25], [-8.79, 4.59, 38.99], [-9.02, 0.71, 38.99], [-7.47, 6.67, 38.93], [-4.89, 2.8, 38.93], [-6.1, 6.44, 37.62], [-6.26, 2.56, 37.62], [-5.71, 0.64, 37.62], [-6.65, 4.52, 37.62], [-8.01, 2.01, 36.78], [-9.8, 5.88, 36.77], [-7.07, 6.71, 35.95], [-5.29, 2.83, 35.95], [-9.37, 0.32, 35.1], [-8.44, 4.2, 35.11], [-8.98, 2.29, 35.11], [-8.83, 6.16, 35.11], [-7.61, 2.05, 33.8], [-10.19, 5.92, 33.79], [-6.3, 4.13, 33.74], [-6.06, 0.25, 33.73], [-10.18, 2.36, 33.48], [-7.62, 6.23, 33.48], [-4.9, 0.11, 31.67], [-7.46, 3.99, 31.68], [-8.79, 6.09, 31.43], [-9.02, 2.21, 31.43], [-7.47, 0.42, 31.37], [-4.89, 4.3, 31.36], [-6.09, 0.15, 30.07], [-6.29, 4.06, 30.05], [-5.73, 2.15, 30.01], [-6.66, 6.01, 30.1], [-7.94, 3.63, 29.02], [-9.84, 7.49, 29.12], [-7.16, 0.44, 28.49], [-5.32, 4.38, 28.37], [-9.2, 1.96, 27.43], [-8.46, 5.81, 27.39], [-9.01, 3.94, 27.31], [-8.86, 7.72, 27.38], [-7.56, 3.75, 26.03], [-10.41, 7.64, 26.3], [-6.15, 5.79, 26.19], [-6.24, 1.96, 26.84], [-10.31, 3.92, 25.87], [-7.6, 0.17, 25.96], [-10.31, 4.9, 46.76], [-2.05, 1.02, 46.76], [-3.37, 3.14, 46.26], [-3.54, 7.02, 46.27], [-2.12, 5.17, 46.42], [-10.24, 1.29, 46.43], [-0.63, 4.99, 45.26], [-0.82, 1.11, 45.27], [-0.27, 6.91, 45.19], [-1.19, 3.04, 45.19], [-2.56, 0.48, 44.32], [-4.35, 4.35, 44.31], [-1.62, 5.22, 43.53], [-10.74, 1.34, 43.54], [-3.94, 6.58, 42.67], [-2.97, 2.71, 42.67], [-3.56, 0.82, 42.67], [-3.35, 4.7, 42.66], [-2.16, 0.55, 41.37], [-4.74, 4.42, 41.36], [-0.85, 2.63, 41.3], [-0.61, 6.51, 41.3], [-4.73, 0.86, 41.05], [-2.17, 4.73, 41.05], [-10.35, 6.37, 39.24], [-2.01, 2.49, 39.25], [-3.34, 4.59, 38.99], [-3.57, 0.71, 38.99], [-2.02, 6.67, 38.93], [-10.34, 2.8, 38.93], [-0.65, 6.44, 37.62], [-0.81, 2.56, 37.62], [-0.26, 0.64, 37.62], [-1.2, 4.52, 37.62], [-2.56, 2.01, 36.78], [-4.35, 5.88, 36.77], [-1.62, 6.71, 35.95], [-10.74, 2.83, 35.95], [-3.92, 0.32, 35.1], [-2.99, 4.2, 35.11], [-3.53, 2.29, 35.11], [-3.38, 6.16, 35.11], [-2.16, 2.05, 33.8], [-4.74, 5.92, 33.79], [-0.85, 4.13, 33.74], [-0.61, 0.25, 33.73], [-4.73, 2.36, 33.48], [-2.17, 6.23, 33.48], [-10.35, 0.11, 31.67], [-2.01, 3.99, 31.68], [-3.34, 6.09, 31.43], [-3.57, 2.21, 31.43], [-2.02, 0.42, 31.37], [-10.34, 4.3, 31.36], [-0.62, 0.16, 30.08], [-0.8, 4.08, 30.05], [-0.26, 2.15, 29.96], [-1.16, 6.02, 30.07], [-2.52, 3.66, 29.14], [-4.39, 7.36, 29.18], [-1.75, 0.44, 28.53], [-10.72, 4.31, 28.37], [-3.93, 1.95, 27.75], [-3.21, 5.82, 27.3], [-3.59, 3.88, 27.5], [-3.46, 0.05, 27.49], [-2.16, 3.6, 26.26], [-4.92, 0.04, 26.27], [-1.04, 5.79, 26.17], [-0.7, 1.93, 26.95], [-4.77, 3.74, 25.95], [-2.2, 0.29, 26.04]], "relaxed_positions_A": [[-5.45, 7.48, 7.22], [-7.26, 5.16, 7.0], [-7.27, 1.21, 7.35], [-5.45, 2.88, 7.54], [-7.27, 1.46, 9.7], [-5.45, 6.9, 9.98], [-5.45, 3.1, 9.92], [-3.63, 4.66, 10.2], [-5.45, 3.24, 12.45], [-7.27, 0.94, 12.68], [-7.27, 4.82, 12.68], [-5.45, 6.39, 12.92], [-7.27, 4.95, 15.09], [-5.45, 2.64, 15.33], [-5.45, 6.52, 15.33], [-3.63, 0.34, 15.56], [-5.45, 6.65, 17.74], [-7.27, 4.35, 17.97], [-7.27, 0.47, 17.97], [-5.45, 2.04, 18.21], [-7.26, 0.61, 20.36], [-5.43, 6.05, 20.73], [-5.43, 2.15, 20.67], [-3.65, 3.76, 21.08], [-5.47, 2.27, 23.07], [-7.39, -0.02, 23.13], [-3.63, 3.72, 23.5], [-5.63, 5.43, 23.74], [-1.82, 7.48, 7.22], [-3.63, 5.16, 7.0], [-3.64, 1.21, 7.35], [-1.82, 2.88, 7.54], [-3.63, 1.46, 9.7], [-1.81, 6.9, 9.98], [-1.82, 3.1, 9.92], [-0.0, 4.66, 10.2], [-1.82, 3.24, 12.45], [-3.63, 0.94, 12.68], [-3.63, 4.82, 12.68], [-1.82, 6.39, 12.92], [-3.63, 4.95, 15.09], [-1.82, 2.64, 15.33], [-1.82, 6.52, 15.33], [0.0, 0.34, 15.56], [-1.82, 6.65, 17.74], [-3.63, 4.35, 17.97], [-3.63, 0.47, 17.97], [-1.82, 2.04, 18.21], [-3.63, 0.59, 20.39], [-1.83, 6.07, 20.74], [-1.84, 2.16, 20.66], [-0.03, 3.73, 20.82], [-1.81, 2.3, 23.03], [-3.63, -0.01, 23.52], [-10.81, 3.84, 23.16], [-1.71, 5.38, 23.79], [-9.09, 7.48, 7.22], [-10.9, 5.16, 7.0], [-0.0, 1.21, 7.35], [-9.09, 2.88, 7.54], [-10.9, 1.46, 9.7], [-9.08, 6.9, 9.98], [-9.09, 3.1, 9.92], [-7.27, 4.66, 10.2], [-9.08, 3.24, 12.45], [-10.9, 0.94, 12.68], [-10.9, 4.82, 12.68], [-9.08, 6.39, 12.92], [-10.9, 4.95, 15.09], [-9.08, 2.64, 15.33], [-9.08, 6.52, 15.33], [-7.27, 0.34, 15.56], [-9.08, 6.65, 17.74], [-10.9, 4.35, 17.97], [-10.9, 0.47, 17.97], [-9.08, 2.04, 18.21], [-0.01, 0.6, 20.39], [-9.09, 6.02, 20.52], [-9.09, 2.15, 20.56], [-7.24, 3.72, 20.86], [-9.11, 2.26, 22.91], [-10.79, 0.05, 23.31], [-7.37, 3.82, 23.19], [-9.09, 5.36, 23.13], [-4.84, 4.85, 46.55], [-7.47, 0.98, 46.56], [-8.8, 3.09, 46.05], [-8.97, 6.97, 46.06], [-7.55, 5.12, 46.22], [-4.76, 1.24, 46.22], [-6.06, 4.94, 45.06], [-6.25, 1.06, 45.06], [-5.7, 6.87, 44.98], [-6.62, 2.99, 44.98], [-7.99, 0.43, 44.11], [-9.78, 4.31, 44.11], [-7.05, 5.17, 43.33], [-5.26, 1.29, 43.33], [-9.37, 6.53, 42.46], [-8.4, 2.66, 42.46], [-8.98, 0.77, 42.46], [-8.78, 4.65, 42.46], [-7.59, 0.5, 41.16], [-10.17, 4.38, 41.15], [-6.28, 2.58, 41.09], [-6.04, 6.46, 41.09], [-10.16, 0.81, 40.84], [-7.6, 4.68, 40.84], [-4.87, 6.32, 39.03], [-7.44, 2.44, 39.04], [-8.77, 4.54, 38.79], [-9.0, 0.67, 38.79], [-7.44, 6.62, 38.73], [-4.86, 2.75, 38.72], [-6.08, 6.39, 37.41], [-6.24, 2.51, 37.41], [-5.69, 0.59, 37.41], [-6.63, 4.47, 37.42], [-7.99, 1.96, 36.57], [-9.78, 5.84, 36.56], [-7.05, 6.66, 35.74], [-5.26, 2.79, 35.74], [-9.35, 0.28, 34.9], [-8.42, 4.15, 34.9], [-8.96, 2.24, 34.9], [-8.8, 6.11, 34.9], [-7.59, 2.0, 33.59], [-10.17, 5.88, 33.59], [-6.28, 4.08, 33.53], [-6.04, 0.2, 33.52], [-10.16, 2.31, 33.28], [-7.6, 6.18, 33.28], [-4.87, 0.07, 31.47], [-7.44, 3.94, 31.47], [-8.77, 6.04, 31.22], [-9.0, 2.17, 31.22], [-7.44, 0.37, 31.16], [-4.86, 4.25, 31.15], [-6.07, 0.11, 29.86], [-6.28, 4.01, 29.83], [-5.7, 2.1, 29.81], [-6.65, 5.97, 29.87], [-7.96, 3.55, 28.86], [-9.78, 7.41, 28.96], [-7.11, 0.42, 28.27], [-5.33, 4.3, 28.14], [-9.2, 1.88, 27.25], [-8.42, 5.72, 27.2], [-8.99, 3.85, 27.12], [-8.81, 7.63, 27.2], [-7.55, 3.65, 25.82], [-10.37, 7.53, 26.13], [-6.15, 5.68, 25.94], [-6.17, 1.86, 26.51], [-10.29, 3.82, 25.66], [-7.58, 0.07, 25.75], [-10.29, 4.85, 46.55], [-2.02, 0.98, 46.56], [-3.35, 3.09, 46.05], [-3.52, 6.97, 46.06], [-2.1, 5.12, 46.22], [-10.22, 1.24, 46.22], [-0.61, 4.94, 45.06], [-0.8, 1.06, 45.06], [-0.25, 6.87, 44.98], [-1.16, 2.99, 44.98], [-2.54, 0.43, 44.11], [-4.33, 4.31, 44.11], [-1.6, 5.17, 43.33], [-10.72, 1.29, 43.33], [-3.92, 6.53, 42.46], [-2.95, 2.66, 42.46], [-3.53, 0.77, 42.46], [-3.33, 4.65, 42.46], [-2.14, 0.5, 41.16], [-4.72, 4.38, 41.15], [-0.83, 2.58, 41.09], [-0.59, 6.46, 41.09], [-4.71, 0.81, 40.84], [-2.15, 4.68, 40.84], [-10.32, 6.32, 39.03], [-1.98, 2.44, 39.04], [-3.31, 4.54, 38.79], [-3.55, 0.67, 38.79], [-1.99, 6.62, 38.73], [-10.32, 2.75, 38.72], [-0.63, 6.39, 37.41], [-0.79, 2.51, 37.41], [-0.24, 0.59, 37.41], [-1.18, 4.47, 37.42], [-2.54, 1.96, 36.57], [-4.33, 5.84, 36.56], [-1.6, 6.66, 35.74], [-10.72, 2.79, 35.74], [-3.9, 0.28, 34.9], [-2.97, 4.15, 34.9], [-3.51, 2.24, 34.9], [-3.35, 6.11, 34.9], [-2.14, 2.0, 33.59], [-4.72, 5.88, 33.59], [-0.83, 4.08, 33.53], [-0.59, 0.2, 33.52], [-4.71, 2.31, 33.28], [-2.15, 6.18, 33.28], [-10.32, 0.07, 31.47], [-1.98, 3.94, 31.47], [-3.31, 6.04, 31.22], [-3.55, 2.17, 31.22], [-1.99, 0.37, 31.16], [-10.32, 4.25, 31.15], [-0.59, 0.12, 29.87], [-0.78, 4.02, 29.83], [-0.21, 2.09, 29.77], [-1.16, 5.96, 29.83], [-2.52, 3.54, 28.97], [-4.35, 7.3, 29.0], [-1.71, 0.43, 28.32], [-10.71, 4.24, 28.15], [-3.92, 1.85, 27.52], [-3.13, 5.73, 27.18], [-3.56, 3.79, 27.31], [-3.41, -0.04, 27.29], [-2.13, 3.53, 26.08], [-4.87, -0.1, 26.07], [-1.02, 5.69, 25.93], [-0.66, 1.84, 26.64], [-4.71, 3.68, 25.73], [-2.17, 0.16, 25.82]], "largest_force_eV_per_A": 0.061}, "run_times": ["structure search with the learned potential PET-MAD and D3 (228 atoms): 485 s on 16 vCPUs (AMD EPYC).", "r²SCAN+rVV10 potentials and edges of a bulk crystal in our DFT code, 2 runs (4 to 24 atoms): 4 to 8 s each on 16 vCPUs (AMD EPYC).", "HSE06 band edges of a bulk crystal in our DFT code (4 atoms): 22 s on 16 vCPUs (AMD EPYC).", "HSE06 band edges of a bulk crystal in our DFT code (24 atoms): 14 s on 60 vCPUs (AMD EPYC).", "r²SCAN+rVV10 relaxation of a slab in our DFT code, 3 runs (84 to 228 atoms): 90 to 1,709 s each on 16 vCPUs (AMD EPYC, Intel Xeon).", "r²SCAN+rVV10 single point of a slab in our DFT code, 3 runs (84 to 228 atoms): 62 to 483 s each on 16 vCPUs (AMD EPYC, Intel Xeon)."]}